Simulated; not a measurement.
{"formula": "SrCu5In", "space_group": "I-4m2", "property": "plasma frequency and Fermi velocity", "method": {"name": "r²SCAN", "program": "The DFT code and BoltzTraP2 26.3.1", "known_error": "In our tests on 28 metals, its plasma frequencies missed the measured ones by 13% in the median and were mostly too high, most of all in the magnets Fe and FeSn, at 1.7 and 2.6 times the measured."}, "notes": ["BoltzTraP2 interpolated the bands from 3016 irreducible k-points. The sums over the Fermi surface are at 300 K, without spin–orbit coupling. The plasma frequency is Drude's, unscreened. All electrons are taken to have one mean free path λ, which isn't calculated. Correlations that make electrons heavier are left out."], "values": {"plasma_frequency_eV": 4.59, "rms_fermi_velocity_1e5_m_per_s": 6.33, "resistivity_times_mean_free_path_1e-16_ohm_m2": 15.9, "lowest_plasma_frequency_eV": 4.35, "highest_plasma_frequency_eV": 4.7, "resistivity_times_mean_free_path_along_best_axis_1e-16_ohm_m2": 15.3, "resistivity_times_mean_free_path_along_worst_axis_1e-16_ohm_m2": 17.4}, "structure": {"cell": {"a": 6.629, "c": 5.213}, "sites": [["Sr", "2a", 0, 0, 0], ["Cu", "2c", 0, 0.5, 0.25], ["Cu", "8g", 0.3153, 0.3153, 0], ["In", "2d", 0, 0.5, 0.75]], "relaxed_in": "r²SCAN", "starting_structure": "a guess, made by putting other elements into another crystal's structure, and relaxing or resizing it with learned potentials"}, "ground_state": {"method": "r²SCAN", "program": "dft", "energy_above_hull_meV_per_atom": 137, "magnetic_order": "none"}, "notes_on_the_results": {"notes": ["The plasma frequency is 4.70 eV in the ab plane and 4.35 along c, with a root mean square of 4.59. On their own k-mesh, these sums have 0.33 states per eV and atom at the Fermi level.", "The resistivity times λ is 15.3 × 10⁻¹⁶ Ω m² in the ab plane and 17.4 along c, with a harmonic mean of 15.9."]}, "run_times": {"this_property": ["r²SCAN single point with band energies, 2 runs (7 atoms, 360 k-points): 23 s (bands at 75 k-points) and 38 s (bands at 196 k-points) on 4 vCPUs (Intel Xeon).", "r²SCAN single point with band energies, 9 runs (7 atoms, 360 k-points): from 9 s (bands at 320 k-points) to 42 s (bands at 1,183 k-points) on 16 vCPUs, summing to 4.3 min.", "BoltzTraP2, band interpolation and Boltzmann transport, 5 runs (7 atoms, 5 bands): from 10 s (196 irreducible k-points) to 80 s (3,016 irreducible k-points) on 4 vCPUs (AMD EPYC), summing to 2.1 min.", "Together these used 81 vCPU-minutes."]}}